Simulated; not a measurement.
{"formula": "Mg3Rh2Pt", "space_group": "P-3m1", "property": "plasma frequency and Fermi velocity", "method": {"name": "r²SCAN", "program": "The DFT code and BoltzTraP2 26.3.1", "known_error": "In our tests on 28 metals, its plasma frequencies missed the measured ones by 13% in the median and were mostly too high, most of all in the magnets Fe and FeSn, at 1.7 and 2.6 times the measured."}, "notes": ["BoltzTraP2 interpolated the bands from 2234 irreducible k-points. The sums over the Fermi surface are at 300 K, without spin–orbit coupling. The plasma frequency is Drude's, unscreened. All electrons are taken to have one mean free path λ, which isn't calculated. Correlations that make electrons heavier are left out."], "caution": "The crystal's structure or ground state is in some doubt; see the notes after the results.", "structure": {"cell": {"a": 4.384, "c": 10.741}, "sites": [["Mg", "2c", 0, 0, 0.2478], ["Mg", "2d", "1/3", "2/3", 0.0811], ["Mg", "2d", "1/3", "2/3", 0.5832], ["Rh", "1a", 0, 0, 0], ["Rh", "1b", 0, 0, 0.5], ["Rh", "2d", "1/3", "2/3", 0.8324], ["Pt", "2d", "1/3", "2/3", 0.3332]], "relaxed_in": "r²SCAN", "starting_structure": "a guess, made by putting other elements into another crystal's structure, and relaxing or resizing it with learned potentials"}, "values": {"plasma_frequency_eV": 5.96, "rms_fermi_velocity_1e5_m_per_s": 7.45, "resistivity_times_mean_free_path_1e-16_ohm_m2": 10.9, "lowest_plasma_frequency_eV": 5.63, "highest_plasma_frequency_eV": 6.12, "resistivity_times_mean_free_path_along_best_axis_1e-16_ohm_m2": 10.4, "resistivity_times_mean_free_path_along_worst_axis_1e-16_ohm_m2": 12.0}, "ground_state": {"method": "r²SCAN", "program": "dft", "energy_above_hull_meV_per_atom": 0, "magnetic_order": "none"}, "notes_on_the_results": {"notes": ["The plasma frequency is 6.12 eV in the ab plane and 5.63 along c, with a root mean square of 5.96. On their own k-mesh, these sums have 0.37 states per eV and atom at the Fermi level.", "The resistivity times λ is 10.4 × 10⁻¹⁶ Ω m² in the ab plane and 12.0 along c, with a harmonic mean of 10.9.", "The remaining notes are on the crystal's structure and ground state.", "Learned potentials relaxed some other structures of this formula and put them higher, and DFT didn't calculate them, so one may still be lower."]}, "run_times": {"this_property": ["r²SCAN single point with band energies (12 atoms, 243 k-points, bands at 60 k-points): 16 s on 4 vCPUs (Intel Xeon).", "r²SCAN single point with band energies, 9 runs (12 atoms, 243 k-points): from 10 s (bands at 119 k-points) to 34 s (bands at 1,117 k-points) on 16 vCPUs, summing to 2.5 min.", "BoltzTraP2, band interpolation and Boltzmann transport, 5 runs (12 atoms): from 8 s (7 bands, 60 irreducible k-points) to 38 s (7 bands, 2,234 irreducible k-points) on 4 vCPUs (Intel Xeon), summing to 82 s.", "Together these used 47 vCPU-minutes."]}}